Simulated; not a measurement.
{"formula": "Ba3V2Se3S4", "space_group": "P6_3", "property": "orbital make-up of the electronic states", "method": {"name": "r²SCAN+rVV10, with Löwdin's projections of the states", "program": "our DFT code", "known_error": "In our tests on 61 crystals, our DFT code and VASP agreed within 0.05 eV on a centre and 1 point on a share nine times in ten, but another choice of orbitals often changes a share by 10 to 60% of itself, and typically moves a centre by 0.1 eV, or by 0.3 for an early metal's d and 0.7 for a metal's p."}, "notes": ["Our DFT code projects the states on free atoms' orbitals, made orthogonal by Löwdin's method, and our own script averages over energy, so counts and shares are approximate.", "The remaining notes are on the crystal's structure and ground state.", "r²SCAN+rVV10 can choose the wrong magnetic order, or give one to a crystal that really has none."], "caution": "The crystal's structure or ground state is in some doubt; see the notes after the results.", "values": {"filled_shells": null, "shares_of_the_band_edges_percent": null}, "structure": {"cell": {"a": 11.228, "c": 5.971}, "sites": [["Ba", "6c", 0.1482, 0.3643, 0], ["V", "2a", 0, 0, 0.2316], ["V", "2b", "1/3", "2/3", 0.5388], ["Se", "6c", 0.112, 0.577, 0.6578], ["S", "2b", "1/3", "2/3", 0.1836], ["S", "6c", 0.0808, 0.2015, 0.481]], "relaxed_in": "r²SCAN+rVV10", "starting_structure": "a guess, made by putting other elements into another crystal's structure, and relaxing or resizing it with learned potentials"}, "ground_state": {"method": "r²SCAN+rVV10", "program": "our DFT code", "energy_above_hull_meV_per_atom": 0, "magnetic_order": "ferromagnetic", "kind_of_order_is_decided_in_this_method": false}, "notes_on_the_results": {"notes": ["A run for this analysis departs from the ground state's: the gap between the same k-points is 0.07 eV in place of 0.27. So one of the two isn't converged, or they are in different states. For that reason its figures, which follow, don't count as the crystal's values. Filled states per atom, of the shells that this analysis covers, with their centre, and in brackets their mean energies around the 10% and the 90% mark: Ba 5p, 6.0 electrons at −12.96 eV (−13.76 to −11.86); V 3d, 3.7 electrons at −2.65 eV (−5.44 to −0.33); Se 4p, 4.8 electrons at −2.64 eV (−3.89 to −1.36); S 3p, 5.0 electrons at −2.87 eV (−4.28 to −1.28). Energies are from the valence-band top, and states are counted down to −17 eV. A shell may have gaps between its marks, and a little weight in a distant band can pull either one far out. The highest energy at which Ba 5p holds most of the states is −12.76 eV, with no empty range between that and the next filled states.", "A run for this analysis departs from the ground state's: the gap between the same k-points is 0.07 eV in place of 0.27. So one of the two isn't converged, or they are in different states. For that reason its figures, which follow, don't count as the crystal's values. States within 0.3 eV of the valence-band top: 68% V 3d, 24% S 3p, 5% Ba 5d, 2% Se 4p and 3% in other orbitals. The highest filled state itself is 71% V 3d, 21% S 3p, 4% Ba 5d and 2% Se 4p. The d shell of Ba is wide enough to take in part of its neighbours' states, so its share can be too high. States within 0.3 eV of the conduction-band bottom: 67% V 3d, 23% S 3p, 5% Ba 5d, 1% Se 4p and 3% in other orbitals. The lowest empty state itself is 68% V 3d, 23% S 3p, 5% Ba 5d, 1% Se 4p and 3% in other orbitals. The analysis covers only Ba 5d, V 3d, Se 4p and S 3p, so any other shell, such as the s of Ba and V, counts among the other orbitals, however large its part. The other spin's edge lies 0.81 eV below the top and 0.29 eV above the bottom. The top and the bottom have the same spin.", "The remaining notes are on the crystal's structure and ground state.", "The magnetic order is undecided, since the lowest states are too close to rank with confidence.", "A distortion to a lower symmetry shifts atoms by up to 0.02 Å, which is averaged out in the structure that is given.", "Calculated moments can open a gap as narrow as this crystal's in one that is really a metal, as r²SCAN's do in TaSe₂, though a real gap may also be wider."]}, "run_times": {"this_property": ["Our DFT code, r²SCAN+rVV10 single point with density of states, 4 runs (24 atoms, 360-point k-mesh for the density of states, spin-polarised): from 8.5 min (45 k-points) to 15 min (175 k-points) on 16 vCPUs (AMD EPYC), summing to 46 min.", "Of these, the runs added for the analysis of the shells (methods run: r²SCAN+rVV10) used 5.9 vCPU-hours.", "Of these, the runs added for the analysis of the band edges (methods run: r²SCAN+rVV10) used 6.4 vCPU-hours.", "A calculation may also rest on runs that weren't added for it."]}}